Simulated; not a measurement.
{"formula": "Ba3Sc2Ge4O14", "space_group": "C2", "property": "Bader charges", "method": {"name": "r²SCAN, with Bader's analysis of the density", "program": "our DFT code", "known_error": "In our tests on over 100 crystals, our DFT code's and VASP's mean charges of an element differed by 0.01 e in the median, and by about 0.3 e at most, in perchlorates, where our DFT code's match a calculation with all the electrons."}, "notes": ["A Bader charge is not an oxidation state: in a salt it's usually smaller, and in an alloy it also counts how the atoms share the space.", "Our own script averages the atoms' charges, and gives any maximum of the density on a bond between two like atoms of a non-metal or metalloid to those atoms.", "The remaining notes are on the crystal's structure and ground state.", "The gap in r²SCAN is typically 20 to 30% too narrow, by our tests."], "structure": {"cell": {"a": 15.1, "b": 8.331, "c": 5.438, "beta": 91.66}, "sites": [["Ba", "2a", 0, 0, 0], ["Ba", "4c", 0.209, 0.6665, 0.9862], ["Sc", "2a", 0, 0.4537, 0], ["Sc", "2b", 0, 0.6641, 0.5], ["Ge", "4c", 0.1258, 0.3338, 0.4705], ["Ge", "4c", 0.1683, 0.9588, 0.5112], ["O", "4c", 0.0612, 0.2683, 0.224], ["O", "4c", 0.0673, 0.6162, 0.199], ["O", "4c", 0.0881, 0.8417, 0.6478], ["O", "4c", 0.0917, 0.4733, 0.687], ["O", "4c", 0.1575, 0.156, 0.6421], ["O", "4c", 0.1746, 0.9543, 0.1981], ["O", "4c", 0.2288, 0.3985, 0.3406]], "relaxed_in": "r²SCAN", "starting_structure": "a guess, made by putting other elements into another crystal's structure, and relaxing or resizing it with learned potentials"}, "values": {"mean_charges_e": {"Ba": 1.64, "Sc": 2.1, "Ge": 2.44, "O": -1.35}, "mean_basin_volumes_Å3": {"Ba": 24.3, "Sc": 8.6, "Ge": 8.0, "O": 15.7}}, "ground_state": {"method": "r²SCAN", "program": "our DFT code", "energy_above_hull_meV_per_atom": 1, "magnetic_order": "none"}, "run_times": {"this_property": ["Our DFT code, r²SCAN single point with Bader charges (23 atoms, 120 k-points): 29 s on 16 vCPUs (AMD EPYC)."]}}